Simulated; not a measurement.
{"material": "P4/mmm K₂PtCl₄(111) on P4/nmm BiOBr(001)", "family": "junctions of semiconductors and insulators", "design": {"substrate": "BiOBr", "film": "K2PtCl4", "fit": 1}, "method": "One abrupt interface between two stoichiometric slabs in vacuum, at 0 K, with the film strained to the substrate. Indices are on the axes of each space group's standard setting. Each crystal was relaxed beforehand in r²SCAN+rVV10 in VASP. The learned potential PET-MAD ranked its faces and endings, and with D3 chose the arrangement, and but for magnetic metals and some other magnets set the film's thinning and inner displacements and each slab's far face, which DFT holds as they are. r²SCAN+rVV10 in our DFT code (PAW, 480 eV, dipole correction) relaxed up to 6 Å on each side of the interface, and the same atoms of each slab alone, for up to three pairs of endings. The values are those of the pair with the highest work of separation less the cost of its two cuts, which is the potential's less what the bare slabs gain in DFT. Band edges are those of the unstrained bulk crystals in HSE06, plus any spin–orbit shift, lined up by the atoms' potentials in each slab's middle, and followed to the interface along any field there. The spin–orbit shifts of BiOBr are HSE06's own, on that build. They're how far the whole zone's edges move, against the mean potential, when the coupling is turned on. The spin–orbit shifts of K₂PtCl₄ are from r²SCAN in VASP.", "check_against_measurements": {"summary": "The valence offsets were compared with published measurements on 103 pairs, whatever face was measured, and the conduction offsets on 40, many of them derived from measured gaps. They were 0.91 and 0.93 eV off (root mean square). Half of the valence offsets were within 0.38 eV, but 19 missed by over 1 eV, and the worst by 3.9 eV. Sorted afterwards, those with a face that is said to be made neutral by a partly filled plane, or with a warning of a field, did no better than predicting no change, and those with a gap of over 6 eV were about 1.2 eV off. The work and the dipole are unchecked. About a fifth of the library was added after this comparison: most of its magnets, ordered alloys and semimetals, every crystal of over 24 atoms, and those with Pr, Nd or a noble gas.", "properties": {"valence offset": {"bar": "missed, with a mean error in a change of 0.92 eV, against a bar of 0.35 and 1.76 for predicting no change", "least_change_taken_as_resolved": "0.95 eV"}, "conduction offset": {"bar": "missed, with a mean error in a change of 0.70 eV, against a bar of 0.35 and 1.42 for predicting no change", "least_change_taken_as_resolved": "0.95 eV"}}}, "warnings": ["Nothing tests how far the two crystals would react in time, or whether this interface could be grown. Other faces, endings or oxygen contents can give very different values."], "caution": "Some of these results are doubtful; see the notes after them.", "substrate": {"formula": "BiOBr", "space_group": "P4/nmm", "lattice_lengths_A": [3.926, 3.926, 8.146], "face": "(001)", "cells_in_the_ending": 1, "outer_planes_before_relaxing": "Br, Bi at 1.5 Å, O₂ at 2.8 Å", "on_the_relaxed_bare_face": "each element's outermost atom lies at a depth of 0.0 Å for Br, 1.6 Å for Bi and 2.8 Å for O", "hse06_gap_eV": 2.68, "r2scan_rvv10_gap_without_spin_orbit_coupling_eV": 2.52, "spin_orbit_coupling_included": true, "bare_ionisation_energy_eV": 7.82, "bare_electron_affinity_eV": 5.15}, "film": {"formula": "K2PtCl4", "space_group": "P4/mmm", "lattice_lengths_A": [6.973, 6.973, 4.049], "face": "(111)", "cells_in_the_ending": 1, "outer_planes_before_relaxing": "Cl, K₂PtCl₂ at 1.5 Å, Cl₂ at 3.0 Å (the cut goes through a plane of Cl₂, and leaves it partly filled, with Cl)", "on_the_relaxed_bare_face": "each element's outermost atom lies at a depth of 0.0 Å for Cl, 1.5 Å for Pt and 1.5 Å for K", "note": "The lattice lengths are the unstrained crystal's, and the bare levels the strained film's.", "hse06_gap_eV": 3.07, "r2scan_rvv10_gap_without_spin_orbit_coupling_eV": 2.06, "spin_orbit_coupling_included": true, "bare_ionisation_energy_eV": 6.41, "bare_electron_affinity_eV": 3.34}, "fit": "2 cells of K₂PtCl₄(111) on 8 of BiOBr(001), with [10-1] along [100], in 123.3 Å² and 228 atoms; the film is strained by +0.6% and −2.6% in the plane and +1.1% along its normal", "values": {"valence_offset_eV": 1.5, "conduction_offset_eV": 1.89, "work_of_separation_J_per_m2": 0.16, "shortest_distance_across_A": 3.3, "interface_dipole_eV": 0.08, "alignment": "staggered (type II), with the lower conduction edge in BiOBr and the higher valence edge in K₂PtCl₄"}, "standard_errors": {}, "definitions": {"valence_offset_eV": "The film's valence edge less the substrate's.", "conduction_offset_eV": "The film's conduction edge less the substrate's.", "work_of_separation_J_per_m2": "The energy to part the interface into two relaxed slabs, with the film still strained.", "shortest_distance_across_A": "The shortest distance between an atom of the substrate and one of the film.", "interface_dipole_eV": "How far joining raises the film's levels against the substrate's, from where a common vacuum level puts them."}, "search": ["the learned potential PET-MAD, with D3's dispersion, relaxed 32 placings, and has a work of separation of 0.20 J/m² for this one", "BiOBr ends, before relaxing and in one cell of its face, in Br, Bi at 1.5 Å, O₂ at 2.8 Å", "K₂PtCl₄ ends, before relaxing and in one cell of its face, in Cl, K₂PtCl₂ at 1.5 Å, Cl₂ at 3.0 Å (the cut goes through a plane of Cl₂, and leaves it partly filled, with Cl)"], "other_endings": [], "bonding": "shortest distance across 3.30 Å (Cl–Br, the film's atom first); contacts within 1.17 times their covalent radii and 0.7 Å of both atoms' shortest: K–Br 2.4 per nm² at 3.61–3.64 Å", "structure": {"cell_A": [[-7.851, 0.0, 0.0], [-3.926, -15.703, 0.0], [0.0, 0.0, 56.0]], "symbols": "Br Bi O O Bi Br Br Bi O O Bi Br Br Bi O O Bi Br Br Bi O O Bi Br Br Bi O O Bi Br Br Bi O O Bi Br Br Bi O O Bi Br Br Bi O O Bi Br Br Bi O O Bi Br Br Bi O O Bi Br Br Bi O O Bi Br Br Bi O O Bi Br Br Bi O O Bi Br Br Bi O O Bi Br Br Bi O O Bi Br Br Bi O O Bi Br Br Bi O O Bi Br Br Bi O O Bi Br Br Bi O O Bi Br Br Bi O O Bi Br Br Bi O O Bi Br Br Bi O O Bi Br Br Bi O O Bi Br Br Bi O O Bi Br Cl K K Pt Cl Cl Cl Cl K K Pt Cl Cl Cl Cl K K Pt Cl Cl Cl Cl K K Pt Cl Cl Cl Cl K K Pt Cl Cl Cl Cl K K Pt Cl Cl Cl Cl K K Pt Cl Cl Cl Cl K K Pt Cl Cl Cl Cl K K Pt Cl Cl Cl Cl K K Pt Cl Cl Cl Cl K K Pt Cl Cl Cl Cl K K Pt Cl Cl Cl", "substrate_atoms": 144, "positions_from_the_learned_potential_A": [[-5.89, -11.77, 6.68], [-7.86, -9.82, 8.27], [-7.85, -11.77, 9.52], [-5.89, -9.81, 9.52], [-5.89, -11.77, 10.76], [-7.85, -9.81, 12.3], [-5.89, -11.78, 14.86], [-7.85, -9.81, 16.4], [-7.85, -11.78, 17.65], [-5.89, -9.81, 17.65], [-5.89, -11.78, 18.9], [-7.85, -9.81, 20.45], [-5.89, -11.78, 23.0], [-7.85, -9.81, 24.54], [-7.85, -11.79, 25.77], [-5.88, -9.79, 25.79], [-5.88, -11.78, 27.01], [-7.85, -9.87, 28.62], [-5.89, -7.85, 6.68], [-7.86, -5.89, 8.27], [-7.85, -7.85, 9.52], [-5.89, -5.89, 9.52], [-5.89, -7.85, 10.76], [-7.85, -5.89, 12.3], [-5.89, -7.85, 14.86], [-7.85, -5.89, 16.4], [-7.85, -7.85, 17.65], [-5.89, -5.89, 17.65], [-5.89, -7.85, 18.9], [-7.85, -5.89, 20.45], [-5.89, -7.85, 23.0], [-7.84, -5.89, 24.53], [-7.84, -7.85, 25.8], [-5.89, -5.9, 25.8], [-5.9, -7.86, 27.05], [-7.89, -5.85, 28.62], [-5.89, -3.92, 6.68], [-7.86, -1.96, 8.27], [-7.85, -3.92, 9.52], [-5.89, -1.96, 9.52], [-5.89, -3.92, 10.76], [-7.85, -1.96, 12.3], [-5.89, -3.93, 14.86], [-7.85, -1.96, 16.4], [-7.85, -3.93, 17.65], [-5.89, -1.96, 17.65], [-5.89, -3.93, 18.9], [-7.85, -1.96, 20.45], [-5.89, -3.93, 23.0], [-7.86, -1.96, 24.53], [-7.84, -3.93, 25.77], [-5.89, -1.95, 25.79], [-5.89, -3.92, 27.02], [-7.89, -2.06, 28.55], [-9.82, -11.77, 6.68], [-3.93, -9.82, 8.27], [-3.93, -11.77, 9.52], [-9.82, -9.81, 9.52], [-9.82, -11.77, 10.76], [-3.93, -9.81, 12.3], [-9.81, -11.78, 14.86], [-3.93, -9.81, 16.4], [-3.93, -11.78, 17.65], [-9.81, -9.81, 17.65], [-9.81, -11.78, 18.9], [-3.93, -9.81, 20.45], [-9.81, -11.78, 23.0], [-3.93, -9.8, 24.53], [-3.93, -11.77, 25.76], [-9.81, -9.81, 25.78], [-9.82, -11.77, 27.01], [-3.88, -9.86, 28.62], [-1.97, -7.85, 6.68], [-3.93, -5.89, 8.27], [-3.93, -7.85, 9.52], [-1.97, -5.89, 9.52], [-1.97, -7.85, 10.76], [-3.93, -5.89, 12.3], [-1.96, -7.85, 14.86], [-3.93, -5.89, 16.4], [-3.93, -7.85, 17.65], [-1.96, -5.89, 17.65], [-1.96, -7.85, 18.9], [-3.93, -5.89, 20.45], [-1.96, -7.85, 23.0], [-3.94, -5.9, 24.54], [-3.93, -7.85, 25.81], [-1.96, -5.9, 25.77], [-9.81, -7.84, 27.01], [-3.84, -5.82, 28.58], [-1.97, -3.92, 6.68], [-3.93, -1.96, 8.27], [-3.93, -3.92, 9.52], [-1.97, -1.96, 9.52], [-1.97, -3.92, 10.76], [-3.93, -1.96, 12.3], [-1.96, -3.93, 14.86], [-3.93, -1.96, 16.4], [-3.93, -3.93, 17.65], [-1.96, -1.96, 17.65], [-1.96, -3.93, 18.9], [-3.93, -1.96, 20.45], [-1.96, -3.93, 23.0], [-3.93, -1.97, 24.53], [-3.94, -3.92, 25.77], [-1.97, -1.95, 25.77], [-1.96, -3.93, 27.01], [-3.94, -1.97, 28.64], [-5.89, -15.7, 6.68], [-7.86, -13.74, 8.27], [-7.85, -15.7, 9.52], [-5.89, -13.74, 9.52], [-5.89, -15.7, 10.76], [-7.85, -13.74, 12.3], [-1.96, 0.0, 14.86], [-7.85, -13.74, 16.4], [-3.93, 0.0, 17.65], [-5.89, -13.74, 17.65], [-1.96, 0.0, 18.9], [-7.85, -13.74, 20.45], [-1.96, 0.0, 23.0], [-7.86, -13.74, 24.52], [-7.87, -15.7, 25.8], [-5.9, -13.75, 25.78], [-1.97, -0.0, 27.01], [-7.87, -13.73, 28.69], [-9.82, -15.7, 6.68], [-3.93, -13.74, 8.27], [-3.93, -15.7, 9.52], [-9.82, -13.74, 9.52], [-9.82, -15.7, 10.76], [-3.93, -13.74, 12.3], [-5.89, 0.0, 14.86], [-3.93, -13.74, 16.4], [0.0, 0.0, 17.65], [-9.81, -13.74, 17.65], [-5.89, 0.0, 18.9], [-3.93, -13.74, 20.45], [-5.89, 0.0, 23.0], [-3.93, -13.74, 24.53], [-0.0, -0.0, 25.78], [-9.81, -13.75, 25.78], [-9.82, -15.7, 27.02], [-3.97, -13.66, 28.5], [-6.3, -13.45, 49.32], [-5.9, -10.76, 47.81], [-2.83, -6.64, 47.8], [-6.86, -6.72, 47.87], [-8.25, -8.59, 47.91], [-3.49, -12.74, 47.84], [-5.4, -7.88, 46.48], [-8.28, -11.85, 46.13], [-7.83, -9.02, 44.7], [-10.8, -12.99, 44.69], [-6.87, -12.95, 44.66], [-2.38, -6.96, 44.68], [-5.47, -11.11, 44.66], [-5.46, -14.06, 43.2], [-10.21, -10.28, 43.02], [-1.95, -7.45, 41.52], [-4.9, -11.38, 41.52], [-8.83, -11.38, 41.52], [-10.23, -13.23, 41.53], [-7.42, -9.52, 41.52], [-7.44, -12.47, 40.03], [-4.34, -8.7, 39.85], [-9.82, -13.72, 38.36], [-6.88, -9.8, 38.36], [-2.95, -9.8, 38.36], [-4.35, -11.65, 38.37], [-9.4, -7.94, 38.35], [-9.42, -10.89, 36.87], [-6.31, -7.12, 36.69], [-3.93, -12.14, 35.2], [-8.85, -8.2, 35.19], [-4.92, -8.22, 35.2], [-6.32, -10.07, 35.22], [-9.39, -14.23, 35.21], [-3.54, -9.33, 33.71], [-6.32, -13.25, 33.51], [-5.9, -10.55, 31.94], [-3.05, -6.69, 31.95], [-6.94, -6.66, 32.09], [-8.35, -8.49, 32.14], [-3.42, -12.59, 32.13], [-5.57, -7.83, 30.68], [-8.26, -5.6, 49.32], [-7.86, -2.91, 47.81], [-8.71, -14.49, 47.8], [-4.9, -14.58, 47.87], [-2.36, -0.74, 47.91], [-5.45, -4.89, 47.84], [-7.37, -0.03, 46.48], [-2.4, -3.99, 46.13], [-1.94, -1.16, 44.7], [-4.92, -5.14, 44.69], [-8.83, -5.1, 44.66], [-8.26, -14.81, 44.68], [-7.43, -3.26, 44.66], [-7.43, -6.2, 43.2], [-4.32, -2.43, 43.02], [-7.84, -15.3, 41.52], [-6.87, -3.53, 41.52], [-2.94, -3.53, 41.52], [-4.34, -5.38, 41.53], [-1.54, -1.67, 41.52], [-1.55, -4.62, 40.03], [-6.3, -0.85, 39.85], [-3.93, -5.87, 38.36], [-0.99, -1.95, 38.36], [-4.91, -1.95, 38.36], [-6.31, -3.8, 38.37], [-3.51, -0.09, 38.35], [-3.53, -3.04, 36.87], [-4.35, -14.97, 36.69], [-5.91, -4.33, 35.15], [-2.92, -0.34, 35.21], [-6.84, -0.39, 35.24], [-8.25, -2.23, 35.24], [-3.53, -6.37, 35.17], [-5.43, -1.51, 33.8], [-8.39, -5.47, 33.48], [-7.88, -2.71, 32.03], [-8.71, -14.42, 32.05], [-4.79, -14.45, 32.23], [-2.3, -0.57, 32.17], [-5.55, -4.8, 31.97], [-11.13, -15.68, 31.03]], "relaxed_positions_A": [[-5.89, -11.77, 6.68], [-7.86, -9.82, 8.27], [-7.85, -11.77, 9.52], [-5.89, -9.81, 9.52], [-5.89, -11.77, 10.76], [-7.85, -9.81, 12.3], [-5.89, -11.78, 14.86], [-7.85, -9.81, 16.4], [-7.85, -11.78, 17.65], [-5.89, -9.81, 17.65], [-5.89, -11.78, 18.9], [-7.85, -9.81, 20.45], [-5.89, -11.78, 23.0], [-7.85, -9.82, 24.55], [-7.86, -11.79, 25.77], [-5.89, -9.8, 25.8], [-5.88, -11.78, 27.01], [-7.85, -9.87, 28.61], [-5.89, -7.85, 6.68], [-7.86, -5.89, 8.27], [-7.85, -7.85, 9.52], [-5.89, -5.89, 9.52], [-5.89, -7.85, 10.76], [-7.85, -5.89, 12.3], [-5.89, -7.85, 14.86], [-7.85, -5.89, 16.4], [-7.85, -7.85, 17.65], [-5.89, -5.89, 17.65], [-5.89, -7.85, 18.9], [-7.85, -5.89, 20.45], [-5.89, -7.85, 23.0], [-7.84, -5.89, 24.55], [-7.84, -7.86, 25.81], [-5.89, -5.91, 25.81], [-5.89, -7.86, 27.07], [-7.89, -5.86, 28.6], [-5.89, -3.92, 6.68], [-7.86, -1.96, 8.27], [-7.85, -3.92, 9.52], [-5.89, -1.96, 9.52], [-5.89, -3.92, 10.76], [-7.85, -1.96, 12.3], [-5.89, -3.93, 14.86], [-7.85, -1.96, 16.4], [-7.85, -3.93, 17.65], [-5.89, -1.96, 17.65], [-5.89, -3.93, 18.9], [-7.85, -1.96, 20.45], [-5.89, -3.93, 23.0], [-7.86, -1.96, 24.54], [-7.84, -3.93, 25.77], [-5.89, -1.95, 25.8], [-5.89, -3.92, 27.02], [-7.9, -2.07, 28.56], [-9.82, -11.77, 6.68], [-3.93, -9.82, 8.27], [-3.93, -11.77, 9.52], [-9.82, -9.81, 9.52], [-9.82, -11.77, 10.76], [-3.93, -9.81, 12.3], [-9.81, -11.78, 14.86], [-3.93, -9.81, 16.4], [-3.93, -11.78, 17.65], [-9.81, -9.81, 17.65], [-9.81, -11.78, 18.9], [-3.93, -9.81, 20.45], [-9.81, -11.78, 23.0], [-3.93, -9.8, 24.55], [-3.93, -11.77, 25.77], [-9.81, -9.81, 25.78], [-9.82, -11.77, 27.03], [-3.88, -9.87, 28.61], [-1.97, -7.85, 6.68], [-3.93, -5.89, 8.27], [-3.93, -7.85, 9.52], [-1.97, -5.89, 9.52], [-1.97, -7.85, 10.76], [-3.93, -5.89, 12.3], [-1.96, -7.85, 14.86], [-3.93, -5.89, 16.4], [-3.93, -7.85, 17.65], [-1.96, -5.89, 17.65], [-1.96, -7.85, 18.9], [-3.93, -5.89, 20.45], [-1.96, -7.85, 23.0], [-3.93, -5.9, 24.55], [-3.93, -7.85, 25.81], [-1.96, -5.91, 25.77], [-9.81, -7.84, 27.02], [-3.83, -5.82, 28.58], [-1.97, -3.92, 6.68], [-3.93, -1.96, 8.27], [-3.93, -3.92, 9.52], [-1.97, -1.96, 9.52], [-1.97, -3.92, 10.76], [-3.93, -1.96, 12.3], [-1.96, -3.93, 14.86], [-3.93, -1.96, 16.4], [-3.93, -3.93, 17.65], [-1.96, -1.96, 17.65], [-1.96, -3.93, 18.9], [-3.93, -1.96, 20.45], [-1.96, -3.93, 23.0], [-3.93, -1.97, 24.54], [-3.94, -3.92, 25.77], [-1.97, -1.95, 25.78], [-1.96, -3.94, 27.02], [-3.94, -1.97, 28.63], [-5.89, -15.7, 6.68], [-7.86, -13.74, 8.27], [-7.85, -15.7, 9.52], [-5.89, -13.74, 9.52], [-5.89, -15.7, 10.76], [-7.85, -13.74, 12.3], [-1.96, 0.0, 14.86], [-7.85, -13.74, 16.4], [-3.93, 0.0, 17.65], [-5.89, -13.74, 17.65], [-1.96, 0.0, 18.9], [-7.85, -13.74, 20.45], [-1.96, 0.0, 23.0], [-7.86, -13.74, 24.54], [-7.87, -15.7, 25.81], [-5.91, -13.75, 25.78], [-1.97, -0.0, 27.02], [-7.87, -13.74, 28.68], [-9.82, -15.7, 6.68], [-3.93, -13.74, 8.27], [-3.93, -15.7, 9.52], [-9.82, -13.74, 9.52], [-9.82, -15.7, 10.76], [-3.93, -13.74, 12.3], [-5.89, 0.0, 14.86], [-3.93, -13.74, 16.4], [0.0, 0.0, 17.65], [-9.81, -13.74, 17.65], [-5.89, 0.0, 18.9], [-3.93, -13.74, 20.45], [-5.89, 0.0, 23.0], [-3.93, -13.75, 24.55], [-0.01, -0.01, 25.8], [-9.81, -13.75, 25.79], [-9.82, -15.7, 27.03], [-3.98, -13.65, 28.5], [-6.29, -13.44, 49.32], [-5.89, -10.75, 47.81], [-2.81, -6.64, 47.8], [-6.85, -6.72, 47.87], [-8.24, -8.58, 47.92], [-3.48, -12.74, 47.85], [-5.39, -7.87, 46.48], [-8.27, -11.84, 46.13], [-7.82, -9.01, 44.7], [-10.79, -12.99, 44.69], [-6.86, -12.95, 44.67], [-2.36, -6.95, 44.68], [-5.46, -11.1, 44.67], [-5.45, -14.05, 43.2], [-10.2, -10.28, 43.02], [-1.94, -7.44, 41.53], [-4.89, -11.38, 41.53], [-8.81, -11.37, 41.53], [-10.22, -13.23, 41.54], [-7.41, -9.52, 41.52], [-7.43, -12.47, 40.04], [-4.32, -8.7, 39.86], [-9.81, -13.71, 38.36], [-6.87, -9.8, 38.36], [-2.94, -9.79, 38.36], [-4.34, -11.65, 38.37], [-9.39, -7.94, 38.36], [-9.41, -10.89, 36.87], [-6.3, -7.12, 36.69], [-3.91, -12.13, 35.22], [-8.85, -8.19, 35.21], [-4.92, -8.22, 35.2], [-6.32, -10.06, 35.22], [-9.37, -14.23, 35.23], [-3.53, -9.32, 33.72], [-6.27, -13.26, 33.5], [-5.9, -10.51, 32.04], [-3.08, -6.68, 32.03], [-6.95, -6.65, 32.08], [-8.36, -8.48, 32.13], [-3.39, -12.58, 32.12], [-5.57, -7.83, 30.68], [-8.25, -5.59, 49.32], [-7.85, -2.9, 47.81], [-8.7, -14.49, 47.8], [-4.89, -14.57, 47.87], [-2.35, -0.73, 47.92], [-5.44, -4.88, 47.85], [-7.35, -0.02, 46.48], [-2.38, -3.99, 46.13], [-1.93, -1.16, 44.7], [-4.91, -5.14, 44.69], [-8.82, -5.1, 44.67], [-8.25, -14.81, 44.68], [-7.42, -3.25, 44.67], [-7.42, -6.2, 43.2], [-4.31, -2.43, 43.02], [-7.83, -15.3, 41.53], [-6.85, -3.53, 41.53], [-2.93, -3.52, 41.53], [-4.33, -5.38, 41.54], [-1.52, -1.67, 41.52], [-1.54, -4.62, 40.04], [-6.29, -0.85, 39.86], [-3.92, -5.86, 38.36], [-0.98, -1.95, 38.36], [-4.9, -1.94, 38.36], [-6.3, -3.8, 38.37], [-3.5, -0.09, 38.36], [-3.52, -3.04, 36.87], [-4.34, -14.97, 36.69], [-5.91, -4.32, 35.18], [-2.91, -0.34, 35.22], [-6.84, -0.37, 35.24], [-8.24, -2.22, 35.25], [-3.53, -6.37, 35.18], [-5.41, -1.49, 33.8], [-8.38, -5.47, 33.48], [-7.84, -2.67, 32.11], [-8.7, -14.43, 32.14], [-4.75, -14.45, 32.2], [-2.27, -0.56, 32.14], [-5.55, -4.8, 31.98], [-11.07, -15.67, 31.0]], "largest_force_eV_per_A": 0.028}, "notes_on_the_results": {"warnings": ["K₂PtCl₄'s bare levels, and so the dipole, are those of its partly filled plane, and may be far from a real surface's. So may the line-up, where the crystals hardly bond.", "The comparison with measurements had no search of the whole zone, and took every spin–orbit shift from r²SCAN, so it doesn't test how the edges of BiOBr are found here."]}, "run_times": ["structure search with the learned potential PET-MAD and D3 (228 atoms): 345 s on 16 vCPUs (Intel Xeon).", "r²SCAN+rVV10 potentials and edges of a bulk crystal in our DFT code, 2 runs (6 to 7 atoms): 5 to 6 s each on 16 vCPUs (AMD EPYC).", "HSE06 band edges of a bulk crystal in our DFT code, 2 runs (6 to 7 atoms): 8 to 10 s each on 16 vCPUs (AMD EPYC, Intel Xeon).", "r²SCAN+rVV10 relaxation of a slab in our DFT code, 3 runs (84 to 228 atoms): 100 to 1,282 s each on 16 vCPUs (Intel Xeon).", "r²SCAN+rVV10 single point of a slab in our DFT code (228 atoms): 349 s on 60 vCPUs (Intel Xeon).", "r²SCAN+rVV10 single point of a slab in our DFT code, 2 runs (84 to 144 atoms): 90 to 289 s each on 16 vCPUs (Intel Xeon).", "HSE06 band edges of BiOBr, at listed points and over the zone, in our DFT code (6 atoms): 13 s on 16 vCPUs (AMD EPYC).", "HSE06 band edges of BiOBr over the zone, without and with spin–orbit coupling, each started from r²SCAN, in our DFT code (6 atoms): 175 s on 16 vCPUs (Intel Xeon).", "HSE06 band edges of K₂PtCl₄, at listed points and over the zone, in our DFT code (7 atoms): 9 s on 16 vCPUs (Intel Xeon)."]}